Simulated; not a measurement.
{"material": "Pmmn Cu₃Sn(001) on P312 SrGeTeO₆(11-20)", "family": "metals on semiconductors and insulators", "design": {"substrate": "SrGeTeO6", "film": "Cu3Sn", "fit": 1}, "method": "One abrupt interface between two stoichiometric slabs in vacuum, at 0 K, with the film strained to the substrate. Indices are on the axes of each space group's standard setting. Each crystal was relaxed beforehand in r²SCAN+rVV10 in VASP. The learned potential PET-MAD ranked its faces and endings, and with D3 chose the arrangement, and but for magnetic metals and some other magnets set the film's thinning and inner displacements and each slab's far face, which DFT holds as they are. r²SCAN+rVV10 in our DFT code (PAW, 480 eV, dipole correction) relaxed up to 6 Å on each side of the interface, and the same atoms of each slab alone, for up to three pairs of endings. The values are those of the pair with the highest work of separation less the cost of its two cuts, which is the potential's less what the bare slabs gain in DFT. Band edges are those of the unstrained bulk crystals in HSE06, plus any spin–orbit shift from r²SCAN in VASP, lined up by the atoms' potentials in each slab's middle, and followed to the interface along any field there.", "check_against_measurements": {"summary": "The barriers were compared with published measurements on 249 pairs, whatever face was measured and with a pair's two barriers related by its measured gap, and were 0.45 eV off for electrons and 0.53 for holes (root mean square), with the largest misses on wide gaps. Their differences between two substrates under one metal beat predicting none, though for electrons only narrowly without the gaps of over 5 eV, but those between two metals on one substrate didn't: they were 0.44 eV off against 0.38, though 70% of those measured at 0.2 eV or more had the right sign. The works were compared with those of 62 pairs, mostly from liquid drops on ceramics or glass and then raised by 28% (the median by which the solid metals' calculated surface energies exceed their liquids' measured surface tensions), and were 0.76 J/m² too high on average, most of all on nitrides, SiC and diamond, and their differences were worse than predicting none (1.04 against 0.54 J/m²). The dipole is unchecked. Where two metals' barriers were calculated to differ by 0.65 eV or more, the measured difference was typically a third of that, so a ranking of metals is the calculation's, and may not hold in real contacts. The 25 electron barriers that were calculated at 0.6 eV or less, with 1.5 eV or more for holes, were 0.5 eV too low on average. About a fifth of the library was added after this comparison: most of its magnets, ordered alloys and semimetals, every crystal of over 24 atoms, and those with Pr, Nd or a noble gas. Eleven electron barriers with those metals, seven of them Cr's, were then 0.77 eV off, or 0.43 without Cr on BN, which was 2.2 eV too low. Three more were stopped unfinished.", "properties": {"electron barrier": {"bar": "missed, with an error in a change of substrate of 0.63 eV, against a bar of 0.40 and 1.31 for predicting no change", "least_change_taken_as_resolved": "0.65 eV"}, "hole barrier": {"bar": "missed, with an error in a change of substrate of 0.80 eV, against a bar of 0.40 and 1.71 for predicting no change", "least_change_taken_as_resolved": "0.8 eV"}}, "failed": {"a barrier's change between two metals on one substrate": "an error of 0.44 eV, against a bar of 0.40 and 0.38 for predicting no change", "work of separation": "an error in a change of 1.04 J/m², against a bar of 0.45 and 0.54 for predicting no change"}}, "known_limit": "Against measurements of liquid metals on crystals with a gap, this method's works of separation did worse than predicting no change. They are those of ideal, clean faces, and can be many times the measured ones, above all on diamond, SiC and nitrides.", "warnings": ["Nothing tests how far the two crystals would react in time, or whether this interface could be grown. Other faces, endings or oxygen contents can give very different values."], "substrate": {"formula": "SrGeTeO6", "space_group": "P312", "lattice_lengths_A": [5.067, 5.067, 5.397], "face": "(11-20)", "cells_in_the_ending": 1, "outer_planes_before_relaxing": "O₂, O at 0.4 Å, SrGeTe at 1.0 Å, O at 1.6 Å", "on_the_relaxed_bare_face": "each element's outermost atom lies at a depth of 0.0 Å for O, 1.0 Å for Sr, 1.1 Å for Ge and 1.2 Å for Te", "hse06_gap_eV": 5.25, "r2scan_rvv10_gap_without_spin_orbit_coupling_eV": 4.07, "spin_orbit_coupling_included": true, "bare_ionisation_energy_eV": 8.9, "bare_electron_affinity_eV": 3.65}, "film": {"formula": "Cu3Sn", "space_group": "Pmmn", "lattice_lengths_A": [4.282, 5.459, 4.757], "face": "(001)", "cells_in_the_ending": 1, "outer_planes_before_relaxing": "CuSn, Cu₂ at 0.9 Å, Cu₂ at 2.4 Å", "on_the_relaxed_bare_face": "each element's outermost atom lies at a depth of 0.0 Å for Sn and 0.4 Å for Cu", "note": "The lattice lengths are the unstrained crystal's, and the bare levels the strained film's.", "bare_work_function_eV": 4.62}, "fit": "2 cells of Cu₃Sn(001) on 1 of SrGeTeO₆(11-20), with [010] along [0001], in 47.4 Å² and 120 atoms; the film is strained by +2.5% and −1.1% in the plane and −0.8% along its normal", "values": {"electron_barrier_eV": 1.61, "hole_barrier_eV": 3.63, "work_of_separation_J_per_m2": 1.4, "shortest_distance_across_A": 2.04, "interface_dipole_eV": -0.64}, "standard_errors": {}, "definitions": {"electron_barrier_eV": "The substrate's conduction edge less the Fermi level.", "hole_barrier_eV": "The Fermi level less the substrate's valence edge.", "work_of_separation_J_per_m2": "The energy to part the interface into two relaxed slabs, with the film still strained.", "shortest_distance_across_A": "The shortest distance between an atom of the substrate and one of the film.", "interface_dipole_eV": "How far joining raises the film's levels against the substrate's, from where a common vacuum level puts them."}, "search": ["the learned potential PET-MAD, with D3's dispersion, relaxed 32 placings, and has a work of separation of 1.45 J/m² for this one", "SrGeTeO₆ ends, before relaxing and in one cell of its face, in O₂, O at 0.4 Å, SrGeTe at 1.0 Å, O at 1.6 Å", "Cu₃Sn ends, before relaxing and in one cell of its face, in CuSn, Cu₂ at 0.9 Å, Cu₂ at 2.4 Å"], "other_endings": [], "bonding": "shortest distance across 2.04 Å (Sn–O, the film's atom first); contacts within 1.17 times their covalent radii and 0.7 Å of both atoms' shortest: Sn–O 6.3 per nm² at 2.04–2.21 Å", "structure": {"cell_A": [[5.397, 0.0, 0.0], [0.0, 8.777, 0.0], [0.0, 0.0, 48.0]], "symbols": "O O O Sr Ge Te O O O O O O Sr Ge Te O O O O O O Sr Ge Te O O O O O O Sr Ge Te O O O O O O Sr Ge Te O O O O O O Sr Ge Te O O O O O O Sr Ge Te O O O O O O Sr Ge Te O O O Sn Cu Cu Cu Cu Cu Cu Sn Sn Cu Cu Cu Cu Cu Cu Sn Sn Cu Cu Cu Cu Cu Cu Sn Sn Cu Cu Cu Cu Cu Cu Sn Sn Cu Cu Cu Cu Cu Cu Sn Sn Cu Cu Cu Cu Cu Cu Sn", "substrate_atoms": 72, "positions_from_the_learned_potential_A": [[3.79, 6.07, 6.88], [3.79, 2.66, 6.97], [4.37, 8.75, 7.72], [5.31, 4.23, 7.94], [3.19, 1.46, 7.98], [3.14, 7.31, 8.03], [1.93, 0.05, 8.02], [1.68, 2.54, 8.87], [1.73, 6.22, 8.86], [3.88, 1.66, 9.68], [3.92, 7.04, 9.74], [3.72, 4.4, 9.86], [0.23, 0.0, 10.2], [2.66, 5.84, 10.51], [2.65, 2.91, 10.49], [1.51, 4.41, 10.99], [1.62, 7.11, 11.42], [1.59, 1.64, 11.49], [3.7, 5.95, 12.1], [3.69, 2.79, 12.12], [3.77, 0.01, 12.44], [0.0, 4.39, 13.04], [2.7, 1.46, 13.04], [2.7, 7.31, 13.04], [1.62, 0.01, 13.65], [1.62, 2.71, 13.99], [1.62, 6.05, 14.02], [3.77, 1.66, 14.6], [3.77, 7.1, 14.62], [3.77, 4.4, 14.97], [0.0, 0.0, 15.57], [2.7, 5.85, 15.57], [2.7, 2.93, 15.57], [1.62, 4.4, 16.18], [1.62, 7.1, 16.53], [1.62, 1.66, 16.55], [3.77, 6.05, 17.13], [3.77, 2.71, 17.16], [3.77, 0.01, 17.5], [0.0, 4.39, 18.11], [2.7, 1.46, 18.11], [2.7, 7.31, 18.11], [1.62, 0.01, 18.71], [1.62, 2.71, 19.06], [1.62, 6.05, 19.08], [3.77, 1.66, 19.67], [3.77, 7.1, 19.69], [3.77, 4.4, 20.04], [0.0, 0.0, 20.64], [2.7, 5.85, 20.64], [2.7, 2.93, 20.64], [1.62, 4.4, 21.25], [1.64, 7.14, 21.54], [1.65, 1.67, 21.68], [3.74, 6.0, 22.25], [3.82, 2.72, 22.24], [3.84, 0.01, 22.6], [5.38, 4.27, 23.32], [2.77, 1.52, 23.23], [2.69, 7.35, 23.13], [1.65, 0.07, 23.74], [1.76, 2.75, 24.23], [1.44, 6.18, 24.12], [3.85, 1.57, 24.76], [3.64, 7.08, 24.8], [3.7, 4.51, 25.27], [0.02, 8.56, 25.44], [2.5, 5.78, 25.56], [2.7, 2.77, 25.96], [1.35, 4.44, 26.24], [2.0, 6.79, 26.96], [1.21, 1.51, 26.55], [3.74, 7.86, 41.12], [1.05, 7.86, 40.74], [2.38, 5.67, 40.23], [5.11, 5.67, 40.23], [2.43, 7.86, 38.69], [5.05, 7.86, 38.69], [3.74, 5.67, 38.07], [1.05, 5.67, 37.87], [3.75, 7.86, 36.36], [1.05, 7.86, 36.2], [2.4, 5.67, 35.5], [5.1, 5.67, 35.5], [2.4, 7.86, 34.01], [5.09, 7.86, 34.01], [3.75, 5.72, 33.36], [1.07, 5.69, 33.16], [3.7, 7.84, 31.58], [1.03, 7.85, 31.38], [2.25, 5.66, 30.65], [5.1, 5.68, 30.86], [2.43, 7.72, 29.13], [5.06, 7.71, 29.2], [3.8, 5.5, 28.77], [0.95, 5.34, 28.15], [3.74, 3.48, 41.12], [1.05, 3.47, 40.74], [2.38, 1.28, 40.23], [5.11, 1.28, 40.23], [2.43, 3.47, 38.69], [5.05, 3.47, 38.69], [3.74, 1.28, 38.07], [1.05, 1.28, 37.87], [3.75, 3.48, 36.36], [1.05, 3.47, 36.2], [2.4, 1.28, 35.5], [5.1, 1.28, 35.5], [2.4, 3.47, 34.01], [5.09, 3.48, 34.01], [3.74, 1.27, 33.33], [1.05, 1.25, 33.21], [3.7, 3.55, 31.69], [1.0, 3.49, 31.57], [2.36, 1.32, 30.9], [5.06, 1.31, 30.99], [2.39, 3.4, 29.36], [5.03, 3.32, 29.38], [3.75, 1.14, 28.89], [1.01, 1.15, 28.56]], "relaxed_positions_A": [[3.79, 6.07, 6.88], [3.79, 2.66, 6.97], [4.37, 8.75, 7.72], [5.31, 4.23, 7.94], [3.19, 1.46, 7.98], [3.14, 7.31, 8.03], [1.93, 0.05, 8.02], [1.68, 2.54, 8.87], [1.73, 6.22, 8.86], [3.88, 1.66, 9.68], [3.92, 7.04, 9.74], [3.72, 4.4, 9.86], [0.23, 0.0, 10.2], [2.66, 5.84, 10.51], [2.65, 2.91, 10.49], [1.51, 4.41, 10.99], [1.62, 7.11, 11.42], [1.59, 1.64, 11.49], [3.7, 5.95, 12.1], [3.69, 2.79, 12.12], [3.77, 0.01, 12.44], [0.0, 4.39, 13.04], [2.7, 1.46, 13.04], [2.7, 7.31, 13.04], [1.62, 0.01, 13.65], [1.62, 2.71, 13.99], [1.62, 6.05, 14.02], [3.77, 1.66, 14.6], [3.77, 7.1, 14.62], [3.77, 4.4, 14.97], [0.0, 0.0, 15.57], [2.7, 5.85, 15.57], [2.7, 2.93, 15.57], [1.62, 4.4, 16.18], [1.62, 7.1, 16.53], [1.62, 1.66, 16.55], [3.77, 6.05, 17.13], [3.77, 2.71, 17.16], [3.77, 0.01, 17.5], [0.0, 4.39, 18.11], [2.7, 1.46, 18.11], [2.7, 7.31, 18.11], [1.62, 0.01, 18.71], [1.62, 2.71, 19.06], [1.62, 6.05, 19.08], [3.77, 1.66, 19.67], [3.77, 7.1, 19.69], [3.77, 4.4, 20.04], [0.0, 0.0, 20.64], [2.7, 5.85, 20.64], [2.7, 2.93, 20.64], [1.62, 4.4, 21.25], [1.64, 7.14, 21.53], [1.64, 1.68, 21.66], [3.74, 6.02, 22.23], [3.81, 2.71, 22.22], [3.81, 0.01, 22.58], [5.36, 4.26, 23.31], [2.76, 1.51, 23.23], [2.68, 7.35, 23.11], [1.62, 0.05, 23.71], [1.75, 2.74, 24.22], [1.42, 6.16, 24.05], [3.82, 1.56, 24.76], [3.61, 7.08, 24.77], [3.67, 4.51, 25.23], [0.03, 8.51, 25.47], [2.44, 5.77, 25.53], [2.7, 2.78, 25.94], [1.36, 4.41, 26.26], [1.84, 6.84, 26.83], [1.22, 1.5, 26.55], [3.79, 7.9, 41.23], [1.09, 7.9, 40.85], [2.42, 5.71, 40.34], [5.15, 5.71, 40.34], [2.48, 7.9, 38.8], [5.1, 7.9, 38.8], [3.79, 5.71, 38.18], [1.09, 5.71, 37.98], [3.79, 7.9, 36.47], [1.09, 7.9, 36.3], [2.44, 5.71, 35.61], [5.14, 5.71, 35.61], [2.44, 7.9, 34.12], [5.14, 7.9, 34.12], [3.8, 5.73, 33.47], [1.11, 5.72, 33.27], [3.76, 7.88, 31.71], [1.07, 7.9, 31.59], [2.28, 5.73, 30.72], [5.16, 5.72, 30.95], [2.46, 7.88, 29.37], [5.15, 7.83, 29.38], [3.84, 5.65, 28.87], [1.01, 5.44, 28.18], [3.79, 3.52, 41.23], [1.09, 3.51, 40.85], [2.42, 1.32, 40.34], [5.15, 1.32, 40.34], [2.48, 3.51, 38.8], [5.1, 3.51, 38.8], [3.79, 1.32, 38.18], [1.09, 1.32, 37.98], [3.79, 3.52, 36.47], [1.09, 3.51, 36.3], [2.44, 1.32, 35.61], [5.14, 1.32, 35.61], [2.44, 3.51, 34.12], [5.14, 3.52, 34.12], [3.79, 1.32, 33.45], [1.09, 1.31, 33.3], [3.75, 3.58, 31.75], [1.06, 3.53, 31.68], [2.39, 1.34, 30.95], [5.12, 1.33, 31.04], [2.41, 3.5, 29.44], [5.12, 3.44, 29.48], [3.79, 1.27, 28.95], [1.05, 1.28, 28.57]], "largest_force_eV_per_A": 0.067}, "run_times": ["structure search with the learned potential PET-MAD and D3 (120 atoms): 344 s on 16 vCPUs (AMD EPYC).", "r²SCAN+rVV10 potentials and edges of a bulk crystal in our DFT code (9 atoms): 5 s on 16 vCPUs (AMD EPYC).", "HSE06 band edges of a bulk crystal in our DFT code (9 atoms): 10 s on 16 vCPUs (AMD EPYC).", "r²SCAN+rVV10 relaxation of a slab in our DFT code, 3 runs (48 to 120 atoms): 45 to 2,548 s each on 16 vCPUs (AMD EPYC, Intel Xeon).", "r²SCAN+rVV10 single point of a slab in our DFT code, 3 runs (48 to 120 atoms): 50 to 356 s each on 16 vCPUs (AMD EPYC)."]}